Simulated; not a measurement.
{"property": "how strain changes a point defect's energies", "host": "SiGe ordered as zinc blende", "formula": "SiGe", "defect": "C on a site of Si", "symbol": "C_Si", "method": "Plane-wave PAW DFT, in a supercell of 256 sites with one k-point away from Γ, Gaussian smearing of 0.01 eV and no symmetry, at 0 K and without vibrations, dispersion or spin–orbit coupling. Each charge starts from its own lowest site, structure and spin, which a search of many sites, rebonded shapes and random moves had found in r²SCAN and HSE06, without strain and with an older build. HSE06 relaxed the atoms to 0.005 eV/Å without strain, and to 0.01 at each strain of the series. DD-r²SCAN and r²SCAN each moved the atoms again, without strain. Each method has its own lattice and elastic constants, and its cutoff's middle is 390 eV in HSE06, 450 eV in DD-r²SCAN and 450 eV in r²SCAN. DD-r²SCAN is a dielectric-dependent global hybrid on r²SCAN, whose 7.7% of exact exchange is the inverse of r²SCAN's optical permittivity. G₀W₀ gives only the slope of the host's gap, on r²SCAN's orbitals and lattice and among 6×6×6 k-points. Each relaxed cell was searched for lower electronic states. A strained one starts from the unstrained structure and magnetic order, so another form may come lower under strain. Dipoles come from the stress less the perfect supercell's, averaged over the defect's own symmetry.", "known_error": "Against measurements, and as a share of their mean size, HSE06 missed the volumes of 12 dopants in Si, Ge, GaAs and diamond by 20% on average, the pressure shifts of 16 levels in Si, Ge, GaAs and InP by 19%, and the traceless dipoles of 6 defects in Si and diamond by 26%, with every clear sign right. Most of those levels' shifts are largely the band's own. No other host was checked, and so no oxide or nitride.", "definitions": "Strain and stress are positive in tension. The conventional cell's a lies along x and its b in the plane of x and y, and tensors are listed as xx, yy, zz, yz, xz and xy. The elastic dipole is minus the formation energy's slope in the strain, with the atoms' chemical potentials fixed. The relaxation volume is that energy's slope in the pressure, where 1 Å³ is 6.24 meV/GPa. It's the crystal's change of volume at a fixed number of sites. An atom's listed neighbours are only its nearest, and may leave out bonds that are over about a tenth longer. Under biaxial strain the crystal is a film on the named plane with a free face, and under uniaxial stress a bar along the named direction with free sides, both by linear elasticity.", "notes": ["At the charge 0: The search met a lower arrangement of the same atoms, as another defect or with the host rebuilt, so this one is only metastable."], "host_crystal": {"space_group": "F-43m", "a_b_c_Å": {"HSE06": [5.551, 5.551, 5.551], "DD-r²SCAN": [5.539, 5.539, 5.539], "r²SCAN": [5.547, 5.547, 5.547]}, "volume_per_atom_Å3": {"HSE06": 21.38, "DD-r²SCAN": 21.24, "r²SCAN": 21.33}, "bulk_modulus_GPa": {"HSE06": 85, "DD-r²SCAN": 87, "r²SCAN": 84}, "elastic_constants_in_HSE06_GPa": {"C11": 150, "C12": 53, "C44": 76}, "band_gap_eV": {"HSE06": 1.1, "DD-r²SCAN": 1.08, "r²SCAN": 0.77}, "gap_under_pressure_meV_per_GPa": {"HSE06": -17.6, "DD-r²SCAN": -16.5, "r²SCAN": -17.5, "G₀W₀": -11.4}}, "states": [{"charge": 0, "net_spin_μB": 0, "structure_in_HSE06": {"point_group_within_0.04_Å": "-43m", "in_words": "One C has 4 Ge at 2.09 Å, and lies on a site of Si, which in the perfect crystal has 4 neighbours at a mean 2.40 Å. The host's other largest moves are Ge by 0.31 Å, Ge by 0.31 Å, Ge by 0.31 Å and Ge by 0.31 Å.", "nearest_atoms_Å": ["C 0.00 0.00 0.00", "Ge 1.21 -1.21 -1.21", "Ge -1.21 1.21 -1.21", "Ge -1.21 -1.21 1.21", "Ge 1.21 1.21 1.21"]}, "Bader_charges_and_volumes_in_HSE06": "C -1.30 e and 15.5 Å³; the perfect host's Ge -0.29 e and 23.2 Å³; the perfect host's Si +0.29 e and 19.6 Å³", "elastic_dipole_eV": {"HSE06": [-12.3, -12.3, -12.3, 0.0, 0.0, 0.0], "DD-r²SCAN": [-12.0, -12.0, -12.0, 0.0, 0.0, 0.0], "r²SCAN": [-11.6, -11.6, -11.6, 0.0, 0.0, 0.0]}, "relaxation_volume_Å3": {"HSE06": -23.1, "DD-r²SCAN": -22.1, "r²SCAN": -22.1}, "slopes_of_the_formation_energy": {"meV_per_%_of_biaxial_strain": {"(0 0 1)": {"HSE06": 158, "DD-r²SCAN": 156, "r²SCAN": 151}}, "meV_per_%_of_strain_under_uniaxial_stress": {"[1 1 0]": {"HSE06": 76, "DD-r²SCAN": 75, "r²SCAN": 73}}}}], "agreement_of_the_methods": "Each of the defect's volumes and slopes has 3 methods. Of the 3 that aren't close to zero, they agree on every sign, and their range is a median 4% of the largest size.", "series_in_HSE06": {"hydrostatic_pressure": {"volume_change_%": [-1.5, 0.0, 1.5], "pressure_GPa": [1.32, 0.0, -1.23], "band_gap_eV": [1.074, 1.096, 1.118], "charge_0": {"change_in_formation_energy_meV": [-188, 0, 180], "mean_distance_from_C_to_its_4_nearest_Ge_Å": [2.08, 2.091, 2.103]}}, "biaxial_strain_on_(0 0 1)": {"strain_%": [-2.0, -1.0, 0.0, 1.0, 2.0], "stress_GPa": [-3.53, -1.71, 0.0, 1.6, 3.09], "volume_change_per_unit_strain": 1.29, "band_gap_eV": [0.855, 0.977, 1.096, 0.923, 0.755], "charge_0": {"change_in_formation_energy_meV": [-330, -162, 0, 155, 304], "mean_distance_from_C_to_its_4_nearest_Ge_Å": [2.071, 2.081, 2.091, 2.101, 2.111]}}, "uniaxial_stress_along_[1 1 0]": {"strain_%": [-1.0, 0.0, 1.0], "stress_GPa": [-1.62, 0.0, 1.55], "volume_change_per_unit_strain": 0.62, "band_gap_eV": [0.991, 1.096, 1.006], "charge_0": {"change_in_formation_energy_meV": [-77, 0, 75], "mean_distance_from_C_to_its_4_nearest_Ge_Å": [2.087, 2.091, 2.096]}}}, "run_times": ["HSE06 relaxation and search for lower states of the perfect supercell, in the DFT code (256 atoms): 55 s on one H200.", "HSE06 relaxation and search for lower states, in the DFT code (256 atoms): 65 s on one H200.", "HSE06 relaxations and searches for lower states under strain of the perfect supercell, in the DFT code, 3 runs (256 atoms): 92 to 180 s each on one H200.", "HSE06 relaxations and searches for lower states under strain, in the DFT code (256 atoms): 406 s on one H200.", "DD-r²SCAN relaxation and search for lower states of the perfect supercell, in the DFT code (256 atoms): 74 s on one H200.", "DD-r²SCAN relaxation and search for lower states, in the DFT code (256 atoms): 73 s on one H200.", "r²SCAN relaxation and search for lower states of the perfect supercell, in the DFT code (256 atoms): 131 s on 32 vCPUs (AMD EPYC).", "r²SCAN relaxation and search for lower states, in the DFT code (256 atoms): 212 s on 32 vCPUs (AMD EPYC)."]}